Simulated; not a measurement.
{"material": "Pna2₁ ZnCl₂(110) on I4₁/amd YVO₄(110)", "family": "junctions of semiconductors and insulators", "design": {"substrate": "YVO4", "film": "ZnCl2", "fit": 1}, "method": "One abrupt interface between two stoichiometric slabs in vacuum, at 0 K, with the film strained to the substrate. Indices are on the axes of each space group's standard setting. Each crystal was relaxed beforehand in r²SCAN+rVV10 in VASP. The learned potential PET-MAD ranked its faces and endings, and with D3 chose the arrangement, and but for magnetic metals and some other magnets set the film's thinning and inner displacements and each slab's far face, which DFT holds as they are. r²SCAN+rVV10 in our DFT code (PAW, 480 eV, dipole correction) relaxed up to 6 Å on each side of the interface, and the same atoms of each slab alone, for up to three pairs of endings. The values are those of the pair with the highest work of separation less the cost of its two cuts, which is the potential's less what the bare slabs gain in DFT. Band edges are those of the unstrained bulk crystals in HSE06, plus any spin–orbit shift from r²SCAN in VASP, lined up by the atoms' potentials in each slab's middle, and followed to the interface along any field there.", "check_against_measurements": {"summary": "The valence offsets were compared with published measurements on 103 pairs, whatever face was measured, and the conduction offsets on 40, many of them derived from measured gaps. They were 0.91 and 0.93 eV off (root mean square). Half of the valence offsets were within 0.38 eV, but 19 missed by over 1 eV, and the worst by 3.9 eV. Sorted afterwards, those with a face that is said to be made neutral by a partly filled plane, or with a warning of a field, did no better than predicting no change, and those with a gap of over 6 eV were about 1.2 eV off. The work and the dipole are unchecked. About a fifth of the library was added after this comparison: most of its magnets, ordered alloys and semimetals, every crystal of over 24 atoms, and those with Pr, Nd or a noble gas.", "properties": {"valence offset": {"bar": "missed, with a mean error in a change of 0.92 eV, against a bar of 0.35 and 1.76 for predicting no change", "least_change_taken_as_resolved": "0.95 eV"}, "conduction offset": {"bar": "missed, with a mean error in a change of 0.70 eV, against a bar of 0.35 and 1.42 for predicting no change", "least_change_taken_as_resolved": "0.95 eV"}}}, "known_limit": "Our DFT code often warns that a k-mesh, which is shifted off Γ, lacks the crystal's symmetry. For 107 bulk crystals with that warning, the HSE06 gaps were within 0.1 eV of VASP's. Its effect on the slabs is untested.", "warnings": ["Nothing tests how far the two crystals would react in time, or whether this interface could be grown. Other faces, endings or oxygen contents can give very different values."], "substrate": {"formula": "YVO4", "space_group": "I4_1/amd", "lattice_lengths_A": [7.104, 7.104, 6.284], "face": "(110)", "cells_in_the_ending": 1, "outer_planes_before_relaxing": "O₂, YV at 0.9 Å, O₂ at 1.9 Å, O₂ at 2.5 Å", "on_the_relaxed_bare_face": "each element's outermost atom lies at a depth of 0.0 Å for O, 0.9 Å for V and 1.1 Å for Y", "hse06_gap_eV": 4.45, "r2scan_rvv10_gap_without_spin_orbit_coupling_eV": 3.3, "spin_orbit_coupling_included": true, "bare_ionisation_energy_eV": 8.8, "bare_electron_affinity_eV": 4.35}, "film": {"formula": "ZnCl2", "space_group": "Pna2_1", "lattice_lengths_A": [6.367, 7.531, 6.056], "face": "(110)", "cells_in_the_ending": 1, "outer_planes_before_relaxing": "Cl, Cl at 0.8 Å, ZnCl at 1.2 Å, ZnCl at 2.0 Å", "on_the_relaxed_bare_face": "each element's outermost atom lies at a depth of 0.0 Å for Cl and 1.7 Å for Zn", "note": "The lattice lengths are the unstrained crystal's, and the bare levels the strained film's.", "hse06_gap_eV": 5.57, "r2scan_rvv10_gap_without_spin_orbit_coupling_eV": 4.61, "spin_orbit_coupling_included": true, "bare_ionisation_energy_eV": 9.31, "bare_electron_affinity_eV": 3.75}, "fit": "1 cell of ZnCl₂(110) on 2 of YVO₄(110), with [001] along [001], in 63.1 Å² and 144 atoms; the film is strained by +3.8% and +1.9% in the plane and −1.2% along its normal", "values": {"valence_offset_eV": 0.77, "conduction_offset_eV": 1.88, "work_of_separation_J_per_m2": 0.83, "shortest_distance_across_A": 1.91, "interface_dipole_eV": 1.28, "alignment": "staggered (type II), with the lower conduction edge in YVO₄ and the higher valence edge in ZnCl₂"}, "standard_errors": {}, "definitions": {"valence_offset_eV": "The film's valence edge less the substrate's.", "conduction_offset_eV": "The film's conduction edge less the substrate's.", "work_of_separation_J_per_m2": "The energy to part the interface into two relaxed slabs, with the film still strained.", "shortest_distance_across_A": "The shortest distance between an atom of the substrate and one of the film.", "interface_dipole_eV": "How far joining raises the film's levels against the substrate's, from where a common vacuum level puts them."}, "search": ["the learned potential PET-MAD, with D3's dispersion, relaxed 32 placings of 2 pairs of endings, and has a work of separation of 0.83 J/m² for this one", "YVO₄ ends, before relaxing and in one cell of its face, in O₂, YV at 0.9 Å, O₂ at 1.9 Å, O₂ at 2.5 Å", "ZnCl₂ ends, before relaxing and in one cell of its face, in Cl, Cl at 0.8 Å, ZnCl at 1.2 Å, ZnCl at 2.0 Å"], "other_endings": ["in the same DFT with ZnCl₂ ending in Cl, Cl at 1.2 Å, ZnCl at 1.7 Å, ZnCl at 2.4 Å, which ranks 0.19 J/m² behind: valence offset +1.16 eV, conduction offset +2.28 eV, dipole +2.08 eV and work of separation 0.65 J/m², with a bare ionisation energy of 9.73 eV for ZnCl₂ and Zn–O nearest across (its joined cell's furthest atom, of Cl, moved 2.11 Å; less sure, for a rearranged joined cell and the start of a reaction or of mixing)"], "bonding": "shortest distance across 1.91 Å (Zn–O, the film's atom first); contacts within 1.17 times their covalent radii and 0.7 Å of both atoms' shortest: Zn–O 3.2 per nm² at 1.91–2.09 Å, Cl–Y 4.8 per nm² at 2.69–3.06 Å", "structure": {"cell_A": [[3.332, 5.327, 0.0], [-8.518, 5.327, 0.0], [0.0, 0.0, 53.76]], "symbols": "O O Y V O O O O Y V O O O O Y V O O O O Y V O O O O Y V O O O O Y V O O O O Y V O O O O Y V O O O O Y V O O O O Y V O O O O Y V O O O O Y V O O O O Y V O O O O Y V O O O O Y V O O O O Y V O O Cl Cl Zn Cl Cl Zn Zn Cl Cl Zn Cl Cl Cl Cl Zn Cl Cl Zn Zn Cl Cl Zn Cl Cl Cl Cl Zn Cl Cl Zn Zn Cl Cl Zn Cl Cl Cl Cl Zn Cl Cl Zn Zn Cl Cl Zn Cl Cl", "substrate_atoms": 96, "positions_from_the_learned_potential_A": [[-3.9, 6.54, 7.46], [-1.27, 4.11, 7.45], [-5.56, 5.33, 8.55], [-1.3, 2.66, 8.32], [-5.32, 7.62, 9.27], [0.13, 3.03, 9.28], [-7.14, 5.75, 10.04], [1.95, 4.91, 10.05], [1.67, 2.66, 10.91], [-0.0, 0.0, 10.96], [-0.2, 1.41, 11.88], [-4.98, 9.24, 11.87], [0.57, 3.91, 12.53], [-5.75, 6.74, 12.53], [-1.3, 2.66, 13.46], [-5.56, 5.33, 13.46], [-1.0, 4.89, 14.39], [-4.19, 5.76, 14.39], [-5.48, 8.43, 15.04], [0.3, 2.23, 15.04], [-0.0, 0.0, 15.97], [1.67, 2.66, 15.97], [1.46, 4.08, 16.9], [-6.64, 6.57, 16.9], [-3.68, 6.57, 17.55], [-1.5, 4.08, 17.55], [-5.56, 5.33, 18.48], [-1.3, 2.66, 18.48], [-5.26, 7.56, 19.41], [0.07, 3.1, 19.41], [-7.15, 5.76, 20.07], [1.96, 4.89, 20.07], [1.67, 2.66, 20.99], [0.0, 0.0, 20.99], [-0.2, 1.42, 21.92], [-4.98, 9.24, 21.93], [0.56, 3.93, 22.57], [-5.75, 6.75, 22.6], [-1.3, 2.66, 23.51], [-5.55, 5.33, 23.52], [-1.01, 4.89, 24.45], [-4.18, 5.76, 24.46], [-5.4, 8.48, 25.14], [0.34, 2.25, 25.03], [-0.02, 0.04, 25.98], [1.69, 2.72, 26.0], [1.52, 4.1, 26.92], [-6.65, 6.58, 26.91], [-1.31, 1.21, 7.46], [-3.87, 9.44, 7.45], [0.37, 5.33, 8.55], [-3.89, 7.99, 8.32], [-2.73, 2.3, 9.27], [-2.46, 8.36, 9.28], [-1.21, 5.75, 10.04], [-3.98, 4.91, 10.05], [-4.26, 2.66, 10.91], [-2.59, 5.33, 10.96], [-2.79, 6.74, 11.88], [-2.39, 3.91, 11.87], [-5.36, 3.91, 12.53], [0.17, 6.74, 12.53], [-3.89, 7.99, 13.46], [0.37, 5.33, 13.46], [-6.92, 4.89, 14.39], [1.74, 5.76, 14.39], [-2.89, 3.1, 15.04], [-2.29, 7.56, 15.04], [-2.59, 5.33, 15.97], [-4.26, 2.66, 15.97], [-4.47, 4.08, 16.9], [-0.72, 6.57, 16.9], [-1.09, 1.24, 17.55], [-4.1, 9.41, 17.55], [0.37, 5.33, 18.48], [-3.89, 7.99, 18.48], [-2.66, 2.23, 19.41], [-2.52, 8.43, 19.41], [-1.23, 5.76, 20.07], [-3.96, 4.89, 20.07], [-4.26, 2.66, 20.99], [-2.59, 5.33, 20.99], [-2.79, 6.74, 21.93], [-2.39, 3.91, 21.92], [-5.35, 3.91, 22.6], [0.15, 6.74, 22.6], [-3.88, 7.99, 23.52], [0.36, 5.33, 23.51], [-6.91, 4.91, 24.44], [1.75, 5.75, 24.41], [-2.88, 3.05, 25.11], [-2.35, 7.52, 25.16], [-2.63, 5.26, 25.96], [-0.93, 7.92, 26.06], [-4.39, 4.0, 26.93], [-0.87, 6.48, 27.02], [-1.57, 4.73, 46.31], [-4.57, 10.0, 45.43], [-3.69, 8.22, 44.5], [-4.59, 6.26, 44.94], [-2.29, 1.5, 44.54], [-1.19, 3.56, 44.56], [2.16, 5.02, 43.94], [0.98, 3.09, 43.92], [-1.94, 8.34, 43.17], [-4.16, 5.04, 43.04], [-2.03, 4.58, 42.61], [-5.2, 10.36, 41.94], [-5.03, 6.42, 41.45], [0.41, 6.81, 40.65], [1.8, 5.05, 40.24], [0.55, 3.14, 40.21], [-2.52, 8.77, 39.51], [-4.7, 5.42, 39.43], [-1.22, 6.95, 39.08], [-2.49, 5.05, 39.0], [2.94, 5.35, 38.3], [0.79, 1.97, 38.27], [-5.53, 6.83, 37.86], [-0.17, 7.2, 37.07], [0.04, 3.36, 36.64], [-3.14, 9.03, 35.85], [-1.75, 7.27, 35.43], [-3.0, 5.36, 35.41], [2.45, 5.66, 34.7], [0.27, 2.31, 34.63], [-4.77, 9.17, 34.27], [-6.04, 7.27, 34.2], [-0.61, 7.57, 33.49], [-2.76, 4.19, 33.47], [-0.56, 3.72, 33.05], [-3.81, 9.39, 32.21], [-3.49, 5.67, 31.92], [1.77, 5.95, 30.85], [-5.43, 9.54, 30.59], [-6.58, 7.55, 30.43], [-4.17, 2.75, 29.94], [-3.0, 4.66, 29.96], [0.24, 6.36, 28.77], [-0.85, 4.42, 29.41], [-4.06, 9.66, 28.67], [-6.06, 6.26, 28.68], [-3.75, 6.35, 28.5], [-1.23, 1.76, 27.67]], "relaxed_positions_A": [[-3.9, 6.54, 7.46], [-1.27, 4.11, 7.45], [-5.56, 5.33, 8.55], [-1.3, 2.66, 8.32], [-5.32, 7.62, 9.27], [0.13, 3.03, 9.28], [-7.14, 5.75, 10.04], [1.95, 4.91, 10.05], [1.67, 2.66, 10.91], [-0.0, 0.0, 10.96], [-0.2, 1.41, 11.88], [-4.98, 9.24, 11.87], [0.57, 3.91, 12.53], [-5.75, 6.74, 12.53], [-1.3, 2.66, 13.46], [-5.56, 5.33, 13.46], [-1.0, 4.89, 14.39], [-4.19, 5.76, 14.39], [-5.48, 8.43, 15.04], [0.3, 2.23, 15.04], [0.0, 0.0, 15.97], [1.67, 2.66, 15.97], [1.46, 4.08, 16.9], [-6.64, 6.57, 16.9], [-3.68, 6.57, 17.55], [-1.5, 4.08, 17.55], [-5.56, 5.33, 18.48], [-1.3, 2.66, 18.48], [-5.26, 7.56, 19.41], [0.07, 3.1, 19.41], [-7.15, 5.76, 20.07], [1.96, 4.89, 20.07], [1.67, 2.66, 20.99], [0.0, 0.0, 20.99], [-0.21, 1.42, 21.91], [-4.98, 9.24, 21.93], [0.56, 3.93, 22.56], [-5.76, 6.75, 22.59], [-1.3, 2.66, 23.51], [-5.55, 5.33, 23.51], [-1.0, 4.89, 24.45], [-4.18, 5.76, 24.45], [-5.4, 8.48, 25.13], [0.35, 2.26, 25.01], [-0.02, 0.04, 25.98], [1.68, 2.73, 25.99], [1.52, 4.11, 26.9], [-6.66, 6.59, 26.9], [-1.31, 1.21, 7.46], [-3.87, 9.44, 7.45], [0.37, 5.33, 8.55], [-3.89, 7.99, 8.32], [-2.73, 2.3, 9.27], [-2.46, 8.36, 9.28], [-1.21, 5.75, 10.04], [-3.98, 4.91, 10.05], [-4.26, 2.66, 10.91], [-2.59, 5.33, 10.96], [-2.79, 6.74, 11.88], [-2.39, 3.91, 11.87], [-5.36, 3.91, 12.53], [0.17, 6.74, 12.53], [-3.89, 7.99, 13.46], [0.37, 5.33, 13.46], [-6.92, 4.89, 14.39], [1.74, 5.76, 14.39], [-2.89, 3.1, 15.04], [-2.29, 7.56, 15.04], [-2.59, 5.33, 15.97], [-4.26, 2.66, 15.97], [-4.47, 4.08, 16.9], [-0.72, 6.57, 16.9], [-1.09, 1.24, 17.55], [-4.1, 9.41, 17.55], [0.37, 5.33, 18.48], [-3.89, 7.99, 18.48], [-2.66, 2.23, 19.41], [-2.52, 8.43, 19.41], [-1.23, 5.76, 20.07], [-3.96, 4.89, 20.07], [-4.26, 2.66, 20.99], [-2.59, 5.33, 20.99], [-2.8, 6.74, 21.92], [-2.39, 3.91, 21.92], [-5.34, 3.91, 22.59], [0.15, 6.74, 22.58], [-3.87, 8.0, 23.52], [0.36, 5.33, 23.51], [-6.91, 4.91, 24.44], [1.76, 5.75, 24.4], [-2.88, 3.05, 25.09], [-2.35, 7.52, 25.15], [-2.63, 5.26, 25.96], [-0.93, 7.92, 26.05], [-4.37, 4.0, 26.92], [-0.86, 6.48, 27.0], [-1.6, 4.72, 46.28], [-4.6, 9.99, 45.4], [-3.71, 8.22, 44.46], [-4.62, 6.26, 44.91], [-2.32, 1.49, 44.51], [-1.22, 3.55, 44.53], [2.14, 5.01, 43.9], [0.95, 3.08, 43.88], [-1.96, 8.34, 43.14], [-4.18, 5.04, 43.01], [-2.05, 4.58, 42.57], [-5.23, 10.35, 41.91], [-5.06, 6.41, 41.42], [0.39, 6.8, 40.62], [1.77, 5.04, 40.21], [0.52, 3.13, 40.18], [-2.54, 8.76, 39.48], [-4.73, 5.41, 39.4], [-1.25, 6.94, 39.04], [-2.52, 5.04, 38.97], [2.92, 5.34, 38.26], [0.77, 1.97, 38.24], [-5.56, 6.82, 37.83], [-0.2, 7.19, 37.04], [0.02, 3.35, 36.6], [-3.16, 9.02, 35.82], [-1.78, 7.26, 35.4], [-3.03, 5.35, 35.37], [2.42, 5.65, 34.67], [0.24, 2.3, 34.59], [-4.8, 9.16, 34.24], [-6.07, 7.26, 34.16], [-0.63, 7.56, 33.46], [-2.78, 4.19, 33.43], [-0.59, 3.72, 33.02], [-3.83, 9.38, 32.17], [-3.51, 5.69, 31.9], [1.76, 5.94, 30.81], [-5.44, 9.52, 30.57], [-6.6, 7.54, 30.4], [-4.19, 2.75, 29.9], [-3.02, 4.66, 29.95], [0.25, 6.34, 28.76], [-0.89, 4.42, 29.37], [-4.08, 9.65, 28.63], [-6.06, 6.22, 28.67], [-3.76, 6.36, 28.48], [-1.24, 1.77, 27.65]], "largest_force_eV_per_A": 0.036}, "run_times": ["structure search with the learned potential PET-MAD and D3 (144 atoms): 461 s on 16 vCPUs (AMD EPYC).", "r²SCAN+rVV10 potentials and edges of a bulk crystal in our DFT code, 2 runs (12 atoms): 7 to 9 s each on 16 vCPUs (AMD EPYC).", "HSE06 band edges of a bulk crystal in our DFT code, 2 runs (12 atoms): 11 to 21 s each on 16 vCPUs (AMD EPYC, Intel Xeon).", "r²SCAN+rVV10 relaxation of a slab in our DFT code, 5 runs (48 to 144 atoms): 21 to 420 s each on 16 vCPUs (AMD EPYC, Intel Xeon).", "r²SCAN+rVV10 single point of a slab in our DFT code, 5 runs (48 to 144 atoms): 23 to 142 s each on 16 vCPUs (AMD EPYC)."]}